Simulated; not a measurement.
{"material": "amorphous Ge₉Sb₉Te₅₀.₈Se₃₁.₂", "family": "chalcogenide glasses", "design": {"Ge": 9, "As": 0, "Sb": 9, "Si": 0, "Ga": 0, "chalcogens": {"Te": 62, "Se": 38}}, "nominal_atomic_percent": {"Ge": 9, "Sb": 9, "Te": 50.84, "Se": 31.16}, "method": "One small cell of this glass, which a learned potential quenched from the melt. r²SCAN-D3 in the DFT code relaxed the atoms without spin, in a cell whose volume the potential had set, and HSE06 was run on the result. A gap lies between a cell's highest filled and lowest empty levels at Γ. The gap without tail states leaves about four orbitals per hundred atoms out of each band. The formation energy is from the elements' crystals, with no correction. The quench is many orders of magnitude faster than any real melt's, and the glass has no hydrogen or pores, so a deposited film may be denser or lighter. This composition may crystallise or unmix when it is really melted. In tests r²SCAN-D3 lowered the potential's resting cells by 20 to 75 meV/atom, so the potential's structures are approximate.", "check_against_measurements": "None of these values has been checked against measurements.", "atoms_in_the_cell": {"Ge": 7, "Sb": 6, "Se": 25, "Te": 40}, "shows_crystalline_order": false, "formation_energy_ev_per_atom": 0.001, "r2scan_gap_ev": 0.304, "r2scan_gap_without_tail_states_ev": 1.045, "hse06_gap_ev": 0.414, "hse06_gap_without_tail_states_ev": 1.366, "relaxation": {"converged": true, "steps": 45, "energy_change_ev": -3.502, "largest_force_left_ev_per_angstrom": 0.048}, "structure_from_the_learned_potential": {"cubic_cell_side_angstrom": 13.878, "positions_angstrom": {"Ge": [[12.807, 9.056, 8.336], [13.7, 0.726, 4.441], [12.0, 3.382, 5.045], [12.251, 9.528, 4.574], [3.362, 2.238, 10.704], [11.947, 12.059, 12.872], [12.464, 6.029, 10.019]], "Sb": [[12.684, 3.132, 8.441], [13.865, 0.189, 10.8], [8.367, 10.384, 5.42], [12.6, 9.52, 1.246], [10.497, 12.042, 9.71], [5.774, 12.472, 7.001]], "Se": [[12.905, 2.407, 1.14], [11.008, 7.707, 9.136], [8.852, 10.347, 8.479], [11.394, 3.976, 10.536], [0.271, 5.282, 8.513], [7.901, 13.075, 5.664], [12.697, 11.441, 8.436], [13.31, 8.116, 6.181], [4.735, 10.329, 12.45], [13.453, 6.964, 11.975], [10.981, 8.378, 2.905], [10.498, 0.513, 8.061], [10.821, 10.324, 11.756], [11.733, 5.039, 3.381], [5.706, 10.073, 6.101], [7.226, 7.33, 2.335], [0.208, 10.244, 3.224], [11.47, 0.342, 11.973], [10.93, 4.28, 6.92], [0.758, 12.935, 5.841], [10.98, 11.339, 5.309], [11.336, 11.811, 1.247], [0.463, 2.878, 5.276], [7.214, 8.003, 10.879], [9.013, 7.668, 5.845]], "Te": [[1.061, 8.724, 9.885], [2.086, 7.847, 0.184], [6.949, 11.712, 9.534], [1.169, 2.417, 12.118], [2.633, 12.313, 4.159], [12.133, 5.63, 13.773], [2.779, 12.957, 8.957], [0.849, 6.144, 3.601], [0.657, 11.974, 12.567], [6.098, 3.394, 2.677], [3.662, 9.02, 2.141], [10.347, 1.759, 1.684], [9.219, 3.083, 13.098], [3.459, 6.638, 4.511], [11.064, 0.907, 4.599], [4.298, 0.591, 4.497], [5.084, 4.124, 11.305], [3.46, 6.303, 10.626], [2.917, 9.632, 8.034], [9.311, 4.16, 2.999], [6.045, 4.635, 7.41], [7.208, 2.184, 6.502], [7.817, 13.211, 2.156], [4.41, 13.735, 11.108], [3.95, 11.423, 0.755], [4.695, 7.489, 8.457], [3.5, 4.404, 6.331], [0.476, 0.458, 1.909], [1.759, 5.244, 1.143], [2.862, 1.867, 8.156], [7.697, 10.469, 2.587], [7.837, 12.914, 13.29], [6.954, 1.6, 12.647], [6.943, 6.684, 4.835], [6.972, 9.217, 13.114], [9.821, 7.175, 13.661], [5.903, 5.551, 0.977], [8.5, 5.867, 11.589], [8.453, 1.666, 8.926], [3.465, 2.366, 2.468]]}}, "structure_relaxed_by_dft": {"cubic_cell_side_angstrom": 13.878, "positions_angstrom": {"Ge": [[13.031, 9.562, 8.456], [13.52, 0.615, 4.257], [11.803, 3.318, 4.754], [12.518, 9.962, 4.579], [3.352, 1.966, 10.582], [11.526, 11.761, 12.932], [12.977, 6.248, 9.905]], "Sb": [[12.878, 3.417, 8.198], [0.006, 13.67, 10.717], [8.267, 10.237, 5.516], [12.721, 9.413, 1.321], [10.044, 12.158, 9.733], [5.24, 12.216, 6.908]], "Se": [[12.757, 2.204, 1.043], [11.462, 7.882, 8.983], [8.586, 10.314, 8.327], [11.659, 4.352, 10.305], [0.781, 5.412, 8.483], [7.364, 13.092, 5.58], [12.39, 11.855, 8.558], [13.856, 8.955, 6.304], [4.698, 9.867, 11.939], [13.713, 7.156, 11.994], [11.62, 8.145, 3.281], [10.591, 1.092, 8.592], [10.416, 10.186, 11.555], [10.88, 4.651, 2.977], [5.698, 9.793, 6.203], [7.505, 6.927, 2.52], [0.357, 10.607, 3.037], [11.154, 0.035, 12.075], [11.267, 4.664, 6.602], [0.774, 12.935, 5.658], [10.952, 11.515, 5.182], [10.939, 11.422, 1.284], [0.284, 2.873, 4.74], [7.903, 7.833, 10.684], [8.936, 7.587, 6.051]], "Te": [[1.393, 9.53, 9.905], [2.116, 8.139, 0.5], [6.724, 11.988, 9.328], [1.377, 1.876, 12.246], [2.886, 12.715, 4.219], [12.321, 5.771, 13.6], [2.194, 12.602, 9.084], [1.444, 6.374, 4.25], [0.226, 11.431, 12.46], [5.731, 3.286, 1.713], [4.373, 9.267, 2.089], [10.254, 1.227, 0.878], [9.446, 3.119, 12.81], [4.174, 6.803, 4.968], [10.97, 0.826, 4.642], [3.733, 1.434, 4.398], [4.847, 4.022, 11.357], [3.97, 6.667, 11.287], [2.822, 8.726, 7.591], [8.864, 3.171, 2.731], [6.223, 4.777, 7.794], [7.293, 2.308, 6.976], [6.911, 12.975, 2.929], [4.759, 13.624, 11.156], [4.15, 11.228, 0.141], [5.083, 7.923, 9.05], [3.845, 4.484, 6.426], [0.234, 0.182, 1.731], [1.88, 5.656, 1.654], [2.515, 1.414, 8.175], [7.247, 10.197, 2.522], [7.871, 13.047, 13.816], [6.772, 1.277, 12.518], [7.35, 5.971, 5.02], [7.4, 9.825, 12.156], [9.968, 7.078, 0.065], [5.234, 6.116, 1.7], [8.042, 5.802, 12.375], [8.526, 2.111, 9.498], [3.212, 2.053, 1.689]]}}, "run_times": ["a learned potential's quench at 0.5 K/ps in LAMMPS, 4 melts to a run, 4 runs (398 to 401 atoms): 5,996 to 6,109 s each on 4 vCPUs (AMD EPYC).", "a learned potential's quench of 6 small cells in LAMMPS (81 atoms): 215 s on 4 vCPUs (AMD EPYC).", "r²SCAN-D3 relaxation, 6 runs (78 to 81 atoms): 276 to 1,101 s each on 16 vCPUs (AMD EPYC).", "r²SCAN-D3 single point, 6 runs (78 to 81 atoms): 10 to 29 s each on 16 vCPUs (AMD EPYC, Intel Xeon).", "HSE06 single point, 6 runs (78 to 81 atoms): 33 to 75 s each on 16 vCPUs (AMD EPYC, Intel Xeon)."]}